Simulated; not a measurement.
{"property": "nucleation of a metal on a surface: a small cluster, flat against heaped", "metal": "Mo", "atoms": 2, "substrate": "bare β-Mo₂N(001)", "series": ["Mo clusters on bare β-Mo₂N(001), by the number of atoms", "Clusters of 2 atoms on bare β-Mo₂N(001), by the metal", "Clusters of 2 Mo atoms, by the substrate"], "slab": "The slab was cut from the bulk crystal, with 4 atomic layers. The lowest 2 are held at the bulk's places. Its cell has 96 atoms. In r²SCAN+rVV10 this slab is slightly lower with weak magnetic moments, which may be an artefact of the functional.", "method": "Plane-wave PAW DFT, with a dipole correction, a 3×3 k-mesh and 0.15 eV of Gaussian smearing, from which the energies are extrapolated to none. PBEsol (cutoff 510 eV) chose the structures. r²SCAN+rVV10 (510 eV) and RPBE (510 eV) relaxed those again wherever they give a value, with no wider search. All are on r²SCAN+rVV10's lattice. In the DFT code each final energy had a search for lower electronic states with collinear spins, which doesn't try every magnetic order. There is no spin–orbit, zero-point or thermal term, and no vibrations were calculated. The free atom is in each method's lowest state, which needn't be the real atom's.", "search": "The learned potentials PET-MAD-S v1.6.0 and PET-OMat-S v1.0.0 (with D3) and a third one relaxed 350 random, grown and altered starts, and any that split or came within 4.3 Å of its periodic image was dropped. PBEsol at 450 eV on a 2×2 k-mesh shifted off Γ began to relax 10 of their low structures, and went on with 4, of which 3 had the full settings. A potential also chose some of the relaxations' steps, but every structure here ends on DFT's own forces (at most 0.06 eV/Å, or 0.08 in the other relaxed methods).", "definitions": "A cluster is heaped if an atom sits on top of others, or stands over 1.2 Å above one and clearly further from the slab, so an upright one counts. Any other is called flat, and can be tilted, puckered or even three-dimensional. Either may be a saddle. One under which a bond of the slab has parted counts apart, as reacted. Reactions, alloying and defects weren't searched for. But for their difference, the energies are of the lower of flat and heaped, and a positive binding is a gain.", "known_errors": "This method missed our own marks against measurements. In r²SCAN+rVV10, dimers' binding on metals had a median error of 47% (0.09 eV; always guessing the measured median gives 34%), too strong in 6 of 14, with the right sign in 10 of 11 changes over 0.1 eV. Lone atoms' binding, nearly all on metals, had a median error of 26% (0.53 eV; always guessing the measured median gives 15%), too strong in 21 of 26, with the right sign in 48 of 62 changes over 0.1 eV. Whether the flat cluster of six is the lower gave the observed wetting in 50 of 59 pairs, and wrongly said 'wets' in 9 and 'does not wet' in 0, while guessing that metals alone are wetted gets 50. No nitride, silica or passivated face was among these. A search of twice the effort from another seed, on 25 random pairs of this sort, ended over 0.1 eV lower for 8 of 129 structures and as much higher for 1 (by at most 1.2 eV, or 11% of that one's binding against free atoms). It found 6 forms that the first hadn't, and missed 3. With a denser mesh (and a metal one layer thicker) or a wider sheet, the binding per atom of 12 clusters of four against free atoms moved by at most 0.09 eV (2%). Heaped less flat moved by at most 0.11 eV (10% of its mean size), but for one case whose new search missed the lowest heap, by 2.0 eV.", "doubts": ["Some of these results are doubtful; see the notes after them."], "energies_eV": {"binding per atom, against lone adatoms": {"PBEsol": 0.29, "r²SCAN+rVV10": 0.4, "RPBE": 0.45}, "binding of the last atom, against a lone adatom": {"PBEsol": 0.59, "r²SCAN+rVV10": 0.79, "RPBE": 0.9}, "energy per atom over the bulk metal": {"PBEsol": 1.96, "r²SCAN+rVV10": 1.99, "RPBE": 1.92}, "binding per atom, against free atoms": {"PBEsol": 5.16, "r²SCAN+rVV10": 4.0, "RPBE": 3.73}}, "agreement_on_the_sign": {"binding per atom, against lone adatoms": "all 3 methods agree"}, "forms_not_found": {"heaped": "The potentials' search gave no heaped structure, so DFT tried none."}, "reacted_over_the_lowest_intact_in_PBEsol_eV": -0.77, "structures_in_PBEsol": {"surface_cell_ang": [[12.01, 0.0], [0.0, 12.01]], "flat": {"shape": "a line", "raised_atoms": 0, "distances_between_neighbours_ang": [2.33], "each_atom's_nearest_in_the_slab_ang": ["Mo 2.57, Mo 2.60, Mo 2.76, Mo 2.87", "N 2.04"], "heights_over_the_clean_slab's_highest_atom_but_H_ang": [1.43, 1.56], "largest_move_of_a_slab_atom_but_H_ang": 0.3, "bader_charge_e": 0.18, "atoms'_Hirshfeld_moments_muB": [0.0, 0.0], "moment_of_the_cell_muB": 0.0, "work_function_eV": 3.74, "binding_within_the_cluster_lifted_off_and_frozen_eV": 3.33, "binding_of_that_frozen_cluster_to_the_slab_eV": 7.0, "distance_to_its_periodic_image_ang": 9.7, "atoms_from_its_middle_ang": ["Mo -1.14 -0.20 -0.06", "Mo 1.14 0.20 0.06"], "nearest_slab_atoms_ang": ["N 2.27 -0.31 -1.56", "Mo 0.43 1.49 -1.78", "Mo -2.41 -1.62 -1.79", "Mo -2.40 1.33 -1.75", "Mo 0.48 -1.72 -1.70", "N -4.01 -0.12 -1.53", "Mo 3.58 1.40 -1.75", "N -0.97 -3.24 -1.53"]}, "reacted": {"shape": "a line", "distances_between_neighbours_ang": [3.03], "each_atom's_nearest_in_the_slab_ang": ["N 1.94", "Mo 2.42, Mo 2.52, Mo 2.55, Mo 2.61"], "heights_over_the_clean_slab's_highest_atom_but_H_ang": [1.13, 1.06], "slab_bonds_parted": {"Mo–N": 3}, "largest_move_of_a_slab_atom_but_H_ang": 1.88, "bader_charge_e": 0.17, "atoms'_Hirshfeld_moments_muB": [0.0, 0.0], "moment_of_the_cell_muB": 0.0, "work_function_eV": 3.82, "distance_to_its_periodic_image_ang": 9.0, "atoms_from_its_middle_ang": ["Mo -1.51 0.16 0.03", "Mo 1.51 -0.16 -0.03"], "nearest_slab_atoms_ang": ["N -1.51 -1.78 -0.03", "Mo -2.98 1.31 -1.46", "Mo 0.19 1.40 -1.33", "Mo 3.08 1.30 -1.36", "Mo 3.04 -1.71 -1.35", "Mo 0.01 -1.91 -1.26", "Mo -2.99 -1.88 -1.32", "Mo 1.56 -0.22 -3.13", "Mo -1.42 -0.24 -3.10", "N 1.64 2.93 -1.19", "N 4.65 -0.24 -1.14", "N 1.59 -3.35 -1.17"]}}, "lone_adatom": {"binding_against_the_free_atom_eV": {"PBEsol": 4.87, "r²SCAN+rVV10": 3.61, "RPBE": 3.28}, "in_PBEsol": {"each_atom's_nearest_in_the_slab_ang": ["Mo 2.49, Mo 2.49, Mo 2.53, Mo 2.54"], "heights_over_the_clean_slab's_highest_atom_but_H_ang": [1.08], "largest_move_of_a_slab_atom_but_H_ang": 0.11, "bader_charge_e": -0.1, "atoms'_Hirshfeld_moments_muB": [0.0], "moment_of_the_cell_muB": 0.0, "work_function_eV": 3.79}}, "free_atom's_unpaired_electrons": {"PBEsol": 6.0, "r²SCAN+rVV10": 6.0, "RPBE": 6.0}, "bulk_metal_cohesive_energy_eV": {"PBEsol": 7.12, "r²SCAN+rVV10": 5.99, "RPBE": 5.65}, "clean_slab_in_PBEsol": {"work_function_eV": 3.91}, "notes_on_the_results": {"doubts": ["With 2 Mo a reacted structure lies lower in PBEsol, so the intact ones that the energies use are only metastable.", "The program questioned the state or energy of the flat cluster in r²SCAN+rVV10 (reoriented_spins).", "The clean slab is magnetic in r²SCAN+rVV10, which may be an artefact, and the energies there include whatever of that magnetism the metal quenches."]}, "run_times": ["relaxations with a learned potential, and not DFT, 5 runs (97 to 98 atoms): 1 to 14 s each on one shared H100.", "search for a cluster's structures on the learned potential PET-MAD-S v1.6.0, 2 runs (97 to 98 atoms): 291 to 1,230 s each on 8 vCPUs (AMD EPYC).", "search for a cluster's structures on the learned potential PET-OMat-S v1.0.0, 2 runs (97 to 98 atoms): 195 to 702 s each on 8 vCPUs (AMD EPYC).", "PBEsol points of a first look at a cluster, in the DFT code, 8 runs (97 to 98 atoms): 108 to 206 s each on 16 vCPUs (AMD EPYC, Intel Xeon).", "PBEsol points of a first look at a cluster (first steps chosen on PET-MAD-S v1.6.0, corrected to them), in the DFT code, 3 runs (97 to 98 atoms): 186 to 214 s each on 16 vCPUs (AMD EPYC, Intel Xeon).", "PBEsol points of a first look at a cluster (first steps chosen on PET-OMat-S v1.0.0, corrected to them), in the DFT code, 5 runs (97 to 98 atoms): 111 to 300 s each on 16 vCPUs (AMD EPYC, Intel Xeon).", "PBEsol points that relax a cluster (first steps chosen on PET-OMat-S v1.0.0, corrected to them), in the DFT code, 2 runs (98 atoms): 352 to 378 s each on 8 vCPUs (Intel Xeon).", "PBEsol points that relax a cluster (first steps chosen on PET-MAD-S v1.6.0, corrected to them), in the DFT code, 3 runs (97 to 98 atoms): 318 to 868 s each on 8 vCPUs (Intel Xeon).", "PBEsol points that relax a cluster, in the DFT code (98 atoms): 530 s on 16 vCPUs (AMD EPYC).", "PBEsol points that relax a cluster, with the search for lower states (first steps chosen on PET-OMat-S v1.0.0, corrected to them), in the DFT code, 2 runs (98 atoms): 291 to 304 s each on 32 vCPUs (AMD EPYC).", "PBEsol points that relax a cluster, with the search for lower states, in the DFT code (98 atoms): 487 s on 32 vCPUs (AMD EPYC).", "r²SCAN+rVV10 points that relax a cluster, with the search for lower states (first steps chosen on PET-OMat-S v1.0.0, corrected to them), in the DFT code (98 atoms): 1,076 s on 32 vCPUs (AMD EPYC).", "RPBE points that relax a cluster, with the search for lower states (first steps chosen on PET-OMat-S v1.0.0, corrected to them), in the DFT code (98 atoms): 858 s on 32 vCPUs (Intel Xeon).", "PBEsol single points of a cluster lifted off its slab, with the search for lower states, in the DFT code (2 atoms): 17 s on 8 vCPUs (AMD EPYC).", "r²SCAN+rVV10 relaxation of a clean slab (96 atoms): 4,029 s on 16 vCPUs (AMD EPYC).", "PBEsol relaxation of a clean slab, 2 runs (96 atoms): 168 to 531 s each on 16 vCPUs (AMD EPYC).", "test of whether clusters break a slab's bonds, on the learned potential PET-MAD-S v1.6.0 (100 atoms): 173 s on 4 vCPUs (AMD EPYC).", "test of whether clusters break a slab's bonds, on the learned potential PET-OMat-S v1.0.0 (100 atoms): 152 s on 4 vCPUs (AMD EPYC).", "drawing of a cluster's random starts, 14 runs (97 to 102 atoms): 2 to 3 s each on 4 vCPUs (AMD EPYC).", "PBEsol points that relax a cluster, in the DFT code (97 atoms): 487 s on 8 vCPUs (Intel Xeon).", "PBEsol points that relax a cluster, with the search for lower states (first steps chosen on PET-MAD-S v1.6.0, corrected to them), in the DFT code (97 atoms): 264 s on 32 vCPUs (AMD EPYC).", "r²SCAN+rVV10 points that relax a cluster, with the search for lower states (first steps chosen on PET-MAD-S v1.6.0, corrected to them), in the DFT code (97 atoms): 1,108 s on 32 vCPUs (Intel Xeon).", "RPBE relaxation of a clean slab, 2 runs (96 atoms): 236 to 641 s each on 16 vCPUs (AMD EPYC).", "RPBE points that relax a cluster, with the search for lower states (first steps chosen on PET-MAD-S v1.6.0, corrected to them), in the DFT code (97 atoms): 512 s on 32 vCPUs (AMD EPYC).", "PBEsol single point of a clean slab, with the search for lower states, in the DFT code (96 atoms): 425 s on 16 vCPUs (AMD EPYC).", "PBEsol states of a free atom in the DFT code (1 atoms): 13 s on 8 vCPUs (AMD EPYC).", "PBEsol relaxation of a bulk metal in the DFT code (1 atoms): 8 s on 8 vCPUs (AMD EPYC).", "r²SCAN+rVV10 single point of a clean slab, with the search for lower states, in the DFT code (96 atoms): 1,066 s on 16 vCPUs (AMD EPYC).", "r²SCAN+rVV10 states of a free atom in the DFT code (1 atoms): 32 s on 8 vCPUs (AMD EPYC).", "r²SCAN+rVV10 relaxation of a bulk metal in the DFT code (1 atoms): 11 s on 8 vCPUs (AMD EPYC).", "RPBE single point of a clean slab, with the search for lower states, in the DFT code (96 atoms): 553 s on 16 vCPUs (AMD EPYC).", "RPBE states of a free atom in the DFT code (1 atoms): 12 s on 8 vCPUs (AMD EPYC).", "RPBE relaxation of a bulk metal in the DFT code (1 atoms): 7 s on 8 vCPUs (AMD EPYC)."]}